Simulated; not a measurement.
{"formula": "LaAgSn2", "space_group": "Cmcm", "property": "plasma frequency and Fermi velocity", "method": {"name": "r²SCAN", "program": "The DFT code and BoltzTraP2 26.3.1", "known_error": "In our tests on 28 metals, its plasma frequencies missed the measured ones by 13% in the median and were mostly too high, most of all in the magnets Fe and FeSn, at 1.7 and 2.6 times the measured."}, "notes": ["BoltzTraP2 interpolated the bands from 440 irreducible k-points. The sums over the Fermi surface are at 300 K, without spin–orbit coupling. The plasma frequency is Drude's, unscreened. All electrons are taken to have one mean free path λ, which isn't calculated. Correlations that make electrons heavier are left out."], "values": {"plasma_frequency_eV": 3.37, "rms_fermi_velocity_1e5_m_per_s": 5.45, "resistivity_times_mean_free_path_1e-16_ohm_m2": 25.1, "lowest_plasma_frequency_eV": 3.28, "highest_plasma_frequency_eV": 3.45, "resistivity_times_mean_free_path_along_best_axis_1e-16_ohm_m2": 23.6, "resistivity_times_mean_free_path_along_worst_axis_1e-16_ohm_m2": 26.6}, "structure": {"cell": {"a": 4.511, "b": 19.942, "c": 4.784}, "sites": [["La", "4c", 0, 0.1024, 0.25], ["Ag", "4c", 0, 0.7464, 0.25], ["Sn", "4c", 0, 0.3254, 0.25], ["Sn", "4c", 0, 0.4646, 0.25]], "relaxed_in": "r²SCAN", "starting_structure": "a guess, made by putting other elements into another crystal's structure, and relaxing or resizing it with learned potentials"}, "ground_state": {"method": "r²SCAN", "program": "dft", "energy_above_hull_meV_per_atom": 90, "magnetic_order": "none"}, "notes_on_the_results": {"notes": ["The plasma frequency is 3.45 eV along a, 3.39 along b and 3.28 along c, with a root mean square of 3.37. On their own k-mesh, these sums have 0.39 states per eV and atom at the Fermi level.", "The resistivity times λ is 23.6 × 10⁻¹⁶ Ω m² along a, 25.2 along b and 26.6 along c, with a harmonic mean of 25.1."]}, "run_times": {"this_property": ["r²SCAN single point with band energies (8 atoms, 216 k-points, bands at 70 k-points): 22 s on 4 vCPUs (AMD EPYC).", "r²SCAN single point with band energies, 4 runs (8 atoms, 216 k-points): from 11 s (bands at 192 k-points) to 17 s (bands at 320 k-points) on 16 vCPUs (AMD EPYC), summing to 62 s.", "BoltzTraP2, band interpolation and Boltzmann transport, 3 runs (8 atoms, 4 bands): from 3 s (70 irreducible k-points) to 3 s (440 irreducible k-points) on 4 vCPUs (AMD EPYC), summing to 9 s.", "Together these used 19 vCPU-minutes."]}}